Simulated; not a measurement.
{"formula": "Y2Cu7Al3", "space_group": "P2/m", "property": "plasma frequency and Fermi velocity", "method": {"name": "r²SCAN", "program": "The DFT code and BoltzTraP2 26.3.1", "known_error": "In our tests on 28 metals, its plasma frequencies missed the measured ones by 13% in the median and were mostly too high, most of all in the magnets Fe and FeSn, at 1.7 and 2.6 times the measured."}, "notes": ["BoltzTraP2 interpolated the bands from 2256 irreducible k-points. The sums over the Fermi surface are at 300 K, without spin–orbit coupling. The plasma frequency is Drude's, unscreened. All electrons are taken to have one mean free path λ, which isn't calculated. Correlations that make electrons heavier are left out."], "values": {"plasma_frequency_eV": 4.79, "rms_fermi_velocity_1e5_m_per_s": 5.77, "resistivity_times_mean_free_path_1e-16_ohm_m2": 13.2, "lowest_plasma_frequency_eV": 4.19, "highest_plasma_frequency_eV": 5.44, "resistivity_times_mean_free_path_along_best_axis_1e-16_ohm_m2": 10.3, "resistivity_times_mean_free_path_along_worst_axis_1e-16_ohm_m2": 16.9}, "structure": {"cell": {"a": 5.083, "b": 4.114, "c": 8.817, "beta": 90.95}, "sites": [["Y", "2m", 0.2522, 0, 0.2472], ["Cu", "1b", 0, 0.5, 0], ["Cu", "1e", 0.5, 0.5, 0], ["Cu", "1f", 0, 0.5, 0.5], ["Cu", "2m", 0.2452, 0, 0.5834], ["Cu", "2m", 0.2518, 0, 0.9188], ["Al", "1h", 0.5, 0.5, 0.5], ["Al", "2n", 0.2359, 0.5, 0.756]], "relaxed_in": "r²SCAN", "starting_structure": "a guess, made by putting other elements into another crystal's structure, and relaxing or resizing it with learned potentials"}, "ground_state": {"method": "r²SCAN", "program": "dft", "energy_above_hull_meV_per_atom": 0, "magnetic_order": "none"}, "notes_on_the_results": {"notes": ["The plasma frequency is 5.44 eV along b, 4.66 at 4° from c and 4.19 at 4° from the normal to the bc plane, with a root mean square of 4.79. On their own k-mesh, these sums have 0.41 states per eV and atom at the Fermi level.", "The resistivity times λ is 10.3 × 10⁻¹⁶ Ω m² along b, 14.2 at 2° from c and 16.9 at 2° from the normal to the bc plane, with a harmonic mean of 13.2."]}, "run_times": {"this_property": ["r²SCAN single point with band energies, 9 runs (12 atoms, 252 k-points): from 15 s (bands at 116 k-points) to 27 s (bands at 752 k-points) on 16 vCPUs (AMD EPYC), summing to 3.4 min.", "BoltzTraP2, band interpolation and Boltzmann transport, 4 runs (12 atoms, 8 bands): from 7 s (116 irreducible k-points) to 33 s (2,256 irreducible k-points) on 4 vCPUs (AMD EPYC), summing to 60 s.", "Together these used 58 vCPU-minutes."]}}